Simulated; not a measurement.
{"title": "Ordered monolayers of R–SO₃H (R = 1H,1H,2H,2H-perfluorodecyl) on bare monoclinic ZrO₂(-111)", "method": "Plane-wave PAW DFT in VASP 6.6.1, at 0 K with no vibrations. rev-vdW-DF2 relaxed the structures, and r²SCAN+rVV10, optB88-vdW and BEEF-vdW are single points on those. The three vdW-DFs use VASP's recommended PAW datasets at 500 eV, and r²SCAN+rVV10 harder ones at 600 eV. The single points have real-space projectors, a dipole correction and on a metal a finer mesh of k-points than the relaxations. Smearing is Gaussian, of 0.15 eV on a metal and otherwise 0.03, and energies are extrapolated to none. At each density, rigid molecules with extended chains were packed from random starts, the learned potential PET-MAD-S with D3 relaxed and varied the best of those, and DFT relaxed the lowest few. The free molecule is the lowest of up to four conformers, with its chain extended. A second search on the potential began from the lowest arrangements of the heads and their protons that it had found with ethyl tails.", "known_errors": "This kind of calculation missed our marks against measured monolayers, each of which was compared at its measured density, or else at the one with the lowest energy per molecule. For 33 layers the change of work function was off by 0.5 to 0.6 eV (69 to 87%, by the functional), mostly too negative, which is about as poor as guessing one value. Only 8 of those were measured from a clean face, and there rev-vdW-DF2 was off by 0.4 eV (56%). The tilts of 22 were off by 23° (109%), mostly too large. The thicknesses of 13 were off by 18%, and the densities of 18 by 19%, both mostly too small. The energies are unchecked. A second, harder search of 55 random layers found a packing over 0.1 eV lower for 3 of them, by up to 0.3 eV (16%). It moved their changes of work function, which depend strongly on the packing, by about 0.14 eV (12%) on average, and by up to 1.6 eV. Finer k-points moved 16 layers' energies by at most 0.02 eV (0.3% on average). The layer is a perfect crystal with at most three molecules in its cell, on a flat face. So small a cell can space the heads unevenly, which overstates a layer's crowding. A real layer has disordered chains, domains and pinholes, and may rebuild the face, as thiolates do on Cu, Ag and Au by binding adatoms. The search started from the stated form of the head, with acidic protons free to move, so another form may be lower. No barrier to forming the layer, or to its falling apart, was calculated. The energies leave out the entropy that a gas loses on binding, and any solvent, so they don't by themselves say which density forms. ", "face": {"name": "bare monoclinic ZrO₂(-111)", "made": "The slab was cut from the bulk crystal, with 3 trilayers, of which the lowest is held. Its back is bare and relaxed. It keeps the lattice constants of r²SCAN+rVV10, and was relaxed again in each layer's own cell."}, "molecule": {"formula": "C₁₀H₅F₁₇O₃S", "smiles": "OS(=O)(=O)CCC(F)(F)C(F)(F)C(F)(F)C(F)(F)C(F)(F)C(F)(F)C(F)(F)C(F)(F)F", "R": "1H,1H,2H,2H-perfluorodecyl"}, "equation": "R–SO₃H → RSO₃* + H*", "notation": "* marks what is on the face, and a negative energy is downhill from the clean face and the gas. The H* is on one of the face's anions. A tilt is from the face's normal, and the thickness runs from the clean face's highest atom to each molecule's highest, both other than H, and is averaged over the cell's molecules. The change of work function is that of the vacuum level over the face, against that under the slab. It leaves out band bending.", "layers": [{"molecules_per_nm²": 3.38, "area_per_molecule_Å²": 29.6, "molecules_in_the_cell": 3, "k_points": "2×2", "energy_of_the_equation_per_molecule_eV": {"rev-vdW-DF2": -3.26, "r²SCAN+rVV10": -3.76, "optB88-vdW": -3.93, "BEEF-vdW": -3.05}, "energy_per_area_in_rev-vdW-DF2_eV_per_nm²": -11.0, "change_of_work_function_eV": {"rev-vdW-DF2": 0.66, "r²SCAN+rVV10": 0.73, "optB88-vdW": 0.67, "BEEF-vdW": 0.79}, "tilt_of_each_tail_degrees": [35, 36, 35], "thickness_Å": 13.6, "gauche_bonds_within_the_cell's_tails": 0, "each_molecule's_bonds_to_the_face_Å": ["O–Zr 2.21, O–Zr 2.23", "O–Zr 2.33, O–Zr 2.37", "O–Zr 2.20, O–Zr 2.30"], "packings_relaxed_with_the_potential": 478, "DFT's_other_packings_above_it_eV_per_molecule": [0.12, 0.19]}, {"molecules_per_nm²": 2.25, "area_per_molecule_Å²": 44.3, "molecules_in_the_cell": 1, "k_points": "3×3", "energy_of_the_equation_per_molecule_eV": {"rev-vdW-DF2": -3.56, "r²SCAN+rVV10": -4.04, "optB88-vdW": -4.17, "BEEF-vdW": -3.29}, "energy_per_area_in_rev-vdW-DF2_eV_per_nm²": -8.0, "change_of_work_function_eV": {"rev-vdW-DF2": -0.09, "r²SCAN+rVV10": -0.05, "optB88-vdW": -0.08, "BEEF-vdW": 0.01}, "tilt_of_each_tail_degrees": [57], "thickness_Å": 10.1, "gauche_bonds_within_the_cell's_tails": 0, "each_molecule's_bonds_to_the_face_Å": ["O–Zr 2.24, O–Zr 2.25"], "packings_relaxed_with_the_potential": 236, "DFT's_other_packings_above_it_eV_per_molecule": [0.03, 0.07]}], "between_the_densities": {"molecules_per_nm²_with_the_lowest_energy_per_molecule": {"rev-vdW-DF2": 2.25, "r²SCAN+rVV10": 2.25, "optB88-vdW": 2.25, "BEEF-vdW": 2.25}, "one_density_is_within_0.05_eV_of_the_lowest_in_every_method": true, "energy_of_each_added_molecule_eV": {"from 2.25 to 3.38 per nm²": {"rev-vdW-DF2": -2.7, "r²SCAN+rVV10": -3.2, "optB88-vdW": -3.4, "BEEF-vdW": -2.6}}, "note": "An added molecule's energy is a small difference between two layers, which magnifies their errors several times."}, "structure_of_one_layer": {"molecules_per_nm²": 3.38, "cell_Å": [[-11.97, 0.0, 0.0], [-0.67, -7.41, 0.0], [0.0, 0.0, 42.0]], "atoms_Å": ["O -10.29 -0.47 1.00 held", "O -1.96 -6.97 1.45 held", "O -1.88 -3.17 1.54 held", "Zr -8.76 -1.36 1.90 held", "O -4.41 -6.75 1.93 held", "Zr -2.49 -1.11 2.15 held", "Zr -6.33 -7.28 2.43 held", "O -4.52 -1.68 2.14 held", "Zr -5.73 -3.35 2.43 held", "O -0.44 -1.56 2.95 held", "O -6.88 -1.45 3.15 held", "O -9.70 -0.61 3.50 held", "O -2.56 -0.78 4.15", "O -5.94 -7.22 4.53", "O -6.07 -3.39 4.76", "Zr -0.78 -1.63 5.07", "O -2.06 -3.25 5.31", "Zr -6.59 -1.39 5.33", "Zr -9.68 -0.13 5.50", "O -8.55 -1.97 5.59", "Zr -4.17 -7.26 5.79", "O -4.49 -1.84 6.12", "O -5.35 -5.45 6.31", "O -1.72 -0.71 6.66", "O -6.55 -0.91 7.37", "O -9.37 -0.05 7.69", "O -4.43 -7.28 7.93", "Zr -4.89 -1.96 8.21", "O -6.12 -3.55 8.43", "Zr -5.05 -5.38 8.53", "Zr -1.75 -0.46 8.70", "O -0.59 -2.25 8.71", "Zr -7.61 -0.13 9.02", "O -8.56 -2.10 8.96", "O -3.06 -2.01 9.13", "O -5.85 -1.05 9.86", "O -4.64 -4.18 1.00 held", "O -7.61 -3.26 1.45 held", "O -8.20 -6.88 1.54 held", "Zr -3.11 -5.06 1.90 held", "O -10.06 -3.05 1.93 held", "Zr -8.81 -4.81 2.15 held", "Zr -11.98 -3.58 2.43 held", "O -10.84 -5.38 2.14 held", "Zr -12.05 -7.06 2.43 held", "O -6.76 -5.27 2.95 held", "O -1.23 -5.15 3.15 held", "O -4.05 -4.31 3.50 held", "O -8.88 -4.45 4.14", "O -11.60 -3.50 4.53", "O -12.39 -7.10 4.74", "Zr -7.11 -5.34 5.08", "O -8.39 -6.94 5.22", "Zr -0.94 -5.11 5.32", "Zr -4.04 -3.87 5.52", "O -2.90 -5.70 5.53", "Zr -9.82 -3.56 5.78", "O -10.87 -5.53 6.10", "O -10.98 -1.72 6.31", "O -8.13 -4.48 6.66", "O -0.99 -4.78 7.43", "O -3.69 -3.94 7.71", "O -10.24 -3.69 7.91", "Zr -11.14 -5.66 8.26", "O -12.39 -7.26 8.71", "Zr -10.56 -1.67 8.47", "Zr -8.15 -4.11 8.71", "O -6.97 -5.95 8.73", "Zr -1.90 -3.77 8.97", "O -2.94 -5.76 9.52", "O -9.40 -5.68 9.38", "O -12.17 -4.74 9.95", "O -10.07 -9.33 12.81", "S -10.35 -8.46 11.70", "O -9.13 -7.90 11.05", "O -11.27 -9.08 10.68", "C -11.23 -7.04 12.29", "C -10.46 -6.43 13.46", "C -11.18 -5.23 14.03", "F -11.03 -4.13 13.21", "F -12.55 -5.46 14.10", "C -10.67 -4.89 15.46", "F -10.92 -5.99 16.24", "F -9.31 -4.72 15.38", "C -11.29 -3.63 16.16", "F -10.89 -2.52 15.47", "F -12.65 -3.72 16.08", "C -10.90 -3.49 17.68", "F -9.54 -3.52 17.78", "F -11.42 -4.55 18.36", "C -11.42 -2.17 18.36", "F -12.78 -2.14 18.23", "F -10.89 -1.10 17.71", "C -11.07 -2.03 19.89", "F -11.56 -3.10 20.57", "F -9.71 -2.02 20.01", "C -11.63 -0.73 20.56", "F -12.99 -0.72 20.47", "F -11.13 0.37 19.92", "C -11.28 -0.57 22.08", "F -11.84 -1.56 22.81", "F -9.95 -0.57 22.28", "F -11.78 0.61 22.50", "H -11.36 -6.35 11.44", "H -12.22 -7.41 12.60", "H -10.35 -7.19 14.26", "H -9.45 -6.12 13.14", "O -13.97 -3.15 11.25", "S -14.42 -1.80 11.74", "O -13.72 -0.68 11.02", "O -15.86 -1.64 11.80", "C -13.85 -1.68 13.43", "C -14.37 -0.36 14.01", "C -14.03 -0.25 15.48", "F -14.50 -1.35 16.17", "F -12.66 -0.22 15.65", "C -14.66 1.03 16.14", "F -14.26 2.12 15.41", "F -16.02 0.92 16.01", "C -14.30 1.25 17.65", "F -14.75 0.17 18.35", "F -12.94 1.31 17.75", "C -14.91 2.55 18.30", "F -16.27 2.47 18.21", "F -14.48 3.63 17.59", "C -14.52 2.75 19.81", "F -13.16 2.81 19.90", "F -14.96 1.68 20.52", "C -15.11 4.06 20.46", "F -14.60 5.14 19.81", "F -16.47 4.06 20.31", "C -14.80 4.21 21.99", "F -13.45 4.15 22.18", "F -15.39 3.20 22.68", "C -15.30 5.55 22.63", "F -14.70 6.62 22.08", "F -16.64 5.68 22.49", "F -15.00 5.52 23.95", "H -14.26 -2.55 13.95", "H -12.75 -1.76 13.42", "H -13.93 0.50 13.49", "H -15.47 -0.32 13.90", "O -6.33 1.26 12.06", "S -5.76 2.50 11.58", "O -4.53 2.26 10.71", "O -6.72 3.40 10.89", "C -5.06 3.40 12.96", "C -6.06 4.30 13.69", "C -5.46 4.69 15.03", "F -5.40 3.59 15.86", "F -4.16 5.13 14.86", "C -6.23 5.83 15.77", "F -6.03 6.99 15.06", "F -7.57 5.55 15.72", "C -5.83 6.04 17.28", "F -6.32 4.97 17.98", "F -4.47 6.04 17.37", "C -6.38 7.35 17.94", "F -7.74 7.36 17.78", "F -5.87 8.43 17.28", "C -6.05 7.50 19.47", "F -4.69 7.50 19.61", "F -6.56 6.43 20.14", "C -6.62 8.81 20.13", "F -6.13 9.90 19.47", "F -7.98 8.80 20.02", "C -6.26 8.97 21.65", "F -4.91 9.04 21.79", "F -6.72 7.89 22.35", "C -6.86 10.25 22.34", "F -6.44 11.38 21.74", "F -8.22 10.22 22.32", "F -6.45 10.26 23.63", "H -4.65 2.62 13.61", "H -4.24 4.00 12.53", "H -6.28 5.20 13.10", "H -7.02 3.79 13.88", "H -11.74 -4.21 10.64", "H -3.00 -5.88 10.50", "H -5.44 -1.01 10.75"]}, "run_times": ["rev-vdW-DF2 relaxation of a molecule in VASP, with the learned potential PET-MAD-S choosing the steps, 3 runs (36 atoms): 554 to 1,291 s each on 32 vCPUs (AMD EPYC).", "single points of a molecule in VASP, in rev-vdW-DF2, optB88-vdW, BEEF-vdW (36 atoms): 1,272 s on 32 vCPUs (AMD EPYC).", "single points of a molecule in VASP, in r²SCAN+rVV10 (36 atoms): 409 s on 32 vCPUs (Intel Xeon).", "search over packings with the learned potential PET-MAD-S and D3, 6 runs (108 to 180 atoms): 1,324 to 2,796 s each on 32 vCPUs (AMD EPYC).", "rev-vdW-DF2 relaxation in VASP, with the learned potential PET-MAD-S choosing the steps, 9 runs (72 to 180 atoms): 697 to 3,466 s each on 32 vCPUs (AMD EPYC, Intel Xeon).", "single points in VASP, in rev-vdW-DF2, optB88-vdW, BEEF-vdW, 3 runs (72 to 180 atoms): 686 to 2,163 s each on 32 vCPUs (AMD EPYC, Intel Xeon).", "single points in VASP, in r²SCAN+rVV10, 4 runs (36 to 180 atoms): 703 to 2,479 s each on 32 vCPUs (AMD EPYC, Intel Xeon).", "single points in VASP, in rev-vdW-DF2, with spin, 2 runs (72 to 180 atoms): 598 to 2,287 s each on 32 vCPUs (AMD EPYC).", "search over packings with the learned potential PET-MAD-S and D3, 6 runs (48 to 72 atoms): 220 to 591 s each on 16 vCPUs (AMD EPYC, Intel Xeon).", "rev-vdW-DF2 relaxation in VASP, with the learned potential PET-MAD-S choosing the steps, 2 runs (36 atoms): 517 to 1,081 s each on 16 vCPUs (AMD EPYC, Intel Xeon).", "single points in VASP, in rev-vdW-DF2, optB88-vdW, BEEF-vdW (36 atoms): 1,138 s on 16 vCPUs (AMD EPYC)."]}